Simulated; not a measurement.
{"material": "P2/c ZnWO₄(010) on Fm-3m SrTe(100)", "family": "junctions of semiconductors and insulators", "design": {"substrate": "SrTe", "film": "ZnWO4", "fit": 1}, "method": "One abrupt interface between two stoichiometric slabs in vacuum, at 0 K, with the film strained to the substrate. Indices are on the axes of each space group's standard setting. Each crystal was relaxed beforehand in r²SCAN+rVV10 in VASP. The learned potential PET-MAD ranked its faces and endings, and with D3 chose the arrangement, and but for magnetic metals and some other magnets set the film's thinning and inner displacements and each slab's far face, which DFT holds as they are. r²SCAN+rVV10 in our DFT code (PAW, 480 eV, dipole correction) relaxed up to 6 Å on each side of the interface, and the same atoms of each slab alone, for up to three pairs of endings. The values are those of the pair with the highest work of separation less the cost of its two cuts, which is the potential's less what the bare slabs gain in DFT. Band edges are those of the unstrained bulk crystals in HSE06, plus any spin–orbit shift from r²SCAN in VASP, lined up by the atoms' potentials in each slab's middle, and followed to the interface along any field there.", "check_against_measurements": {"summary": "The valence offsets were compared with published measurements on 103 pairs, whatever face was measured, and the conduction offsets on 40, many of them derived from measured gaps. They were 0.91 and 0.93 eV off (root mean square). Half of the valence offsets were within 0.38 eV, but 19 missed by over 1 eV, and the worst by 3.9 eV. Sorted afterwards, those with a face that is said to be made neutral by a partly filled plane, or with a warning of a field, did no better than predicting no change, and those with a gap of over 6 eV were about 1.2 eV off. The work and the dipole are unchecked. About a fifth of the library was added after this comparison: most of its magnets, ordered alloys and semimetals, every crystal of over 24 atoms, and those with Pr, Nd or a noble gas.", "properties": {"valence offset": {"bar": "missed, with a mean error in a change of 0.92 eV, against a bar of 0.35 and 1.76 for predicting no change", "least_change_taken_as_resolved": "0.95 eV"}, "conduction offset": {"bar": "missed, with a mean error in a change of 0.70 eV, against a bar of 0.35 and 1.42 for predicting no change", "least_change_taken_as_resolved": "0.95 eV"}}}, "known_limit": "Our DFT code often warns that a k-mesh, which is shifted off Γ, lacks the crystal's symmetry. For 107 bulk crystals with that warning, the HSE06 gaps were within 0.1 eV of VASP's. Its effect on the slabs is untested.", "warnings": ["Nothing tests how far the two crystals would react in time, or whether this interface could be grown. Other faces, endings or oxygen contents can give very different values."], "substrate": {"formula": "SrTe", "space_group": "Fm-3m", "lattice_lengths_A": [6.679, 6.679, 6.679], "face": "(100)", "cells_in_the_ending": 1, "outer_planes_before_relaxing": "SrTe, SrTe at 3.3 Å", "on_the_relaxed_bare_face": "each element's outermost atom lies at a depth of 0.0 Å for Te and 0.1 Å for Sr", "hse06_gap_eV": 2.2, "r2scan_rvv10_gap_without_spin_orbit_coupling_eV": 2.1, "spin_orbit_coupling_included": true, "bare_ionisation_energy_eV": 4.61, "bare_electron_affinity_eV": 2.42}, "film": {"formula": "ZnWO4", "space_group": "P2/c", "lattice_lengths_A": [4.661, 5.689, 4.908], "face": "(010)", "cells_in_the_ending": 1, "outer_planes_before_relaxing": "O₂, Zn at 0.3 Å, W at 1.1 Å, O₂ at 1.6 Å", "on_the_relaxed_bare_face": "each element's outermost atom lies at a depth of 0.0 Å for O, 0.5 Å for Zn and 1.1 Å for W", "note": "The lattice lengths are the unstrained crystal's, and the bare levels the strained film's.", "hse06_gap_eV": 4.35, "r2scan_rvv10_gap_without_spin_orbit_coupling_eV": 3.26, "spin_orbit_coupling_included": true, "bare_ionisation_energy_eV": 8.2, "bare_electron_affinity_eV": 3.85}, "fit": "1 cell of ZnWO₄(010) on 1 of SrTe(100), with [001] along [011], in 22.3 Å² and 60 atoms; the film is strained by +1.4% and −3.8% in the plane and +1.6% along its normal", "values": {"valence_offset_eV": -3.15, "conduction_offset_eV": -1.0, "work_of_separation_J_per_m2": 0.93, "shortest_distance_across_A": 2.65, "interface_dipole_eV": 0.43, "alignment": "staggered (type II), with the lower conduction edge in ZnWO₄ and the higher valence edge in SrTe"}, "standard_errors": {}, "definitions": {"valence_offset_eV": "The film's valence edge less the substrate's.", "conduction_offset_eV": "The film's conduction edge less the substrate's.", "work_of_separation_J_per_m2": "The energy to part the interface into two relaxed slabs, with the film still strained.", "shortest_distance_across_A": "The shortest distance between an atom of the substrate and one of the film.", "interface_dipole_eV": "How far joining raises the film's levels against the substrate's, from where a common vacuum level puts them."}, "search": ["the learned potential PET-MAD, with D3's dispersion, relaxed 32 placings, and has a work of separation of 0.96 J/m² for this one", "SrTe ends, before relaxing and in one cell of its face, in SrTe, SrTe at 3.3 Å", "ZnWO₄ ends, before relaxing and in one cell of its face, in O₂, Zn at 0.3 Å, W at 1.1 Å, O₂ at 1.6 Å"], "other_endings": [], "bonding": "shortest distance across 2.65 Å (O–Sr, the film's atom first); contacts within 1.17 times their covalent radii and 0.7 Å of both atoms' shortest: O–Sr 9.0 per nm² at 2.65 Å, Zn–Te 4.5 per nm² at 2.75 Å", "structure": {"cell_A": [[4.723, 0.0, 0.0], [0.0, 4.723, 0.0], [0.0, 0.0, 56.0]], "symbols": "Sr Te Sr Te Sr Te Sr Te Sr Te Sr Te O O Zn W O O O O W Zn O O O O Zn W O O O O W Zn O O O O Zn W O O O O W Zn O O O O Zn W O O O O W Zn O O", "substrate_atoms": 12, "positions_from_the_learned_potential_A": [[2.37, 2.36, 7.74], [0.0, 0.0, 7.61], [0.01, 0.0, 10.95], [2.36, 2.37, 11.0], [2.36, 2.36, 14.3], [0.0, 0.0, 14.3], [0.0, 0.0, 17.64], [2.36, 2.36, 17.64], [2.37, 2.36, 20.97], [0.01, 4.72, 20.95], [0.02, 4.72, 24.4], [2.38, 2.36, 24.2], [3.27, 1.12, 48.38], [1.51, 3.56, 48.39], [0.03, 2.34, 47.84], [2.39, 4.7, 47.33], [0.93, 1.02, 46.77], [3.85, 3.66, 46.77], [1.51, 3.67, 45.61], [3.27, 1.01, 45.61], [0.03, 4.71, 45.09], [2.39, 2.34, 44.38], [4.02, 3.5, 44.0], [0.77, 1.18, 44.0], [3.11, 1.19, 42.6], [1.68, 3.49, 42.61], [0.03, 2.34, 42.26], [2.39, 4.7, 41.5], [0.88, 1.0, 41.01], [3.9, 3.68, 41.01], [1.54, 3.68, 39.83], [3.25, 1.0, 39.83], [0.03, 4.71, 39.34], [2.4, 2.34, 38.58], [4.04, 3.49, 38.24], [0.75, 1.19, 38.24], [3.11, 1.19, 36.83], [1.68, 3.49, 36.83], [0.03, 2.34, 36.48], [2.39, 4.7, 35.72], [0.88, 1.0, 35.24], [3.9, 3.68, 35.23], [1.54, 3.68, 34.05], [3.25, 1.0, 34.05], [0.03, 4.71, 33.56], [2.4, 2.34, 32.8], [4.04, 3.49, 32.46], [0.75, 1.19, 32.46], [3.13, 1.18, 31.04], [1.66, 3.5, 31.04], [0.03, 2.34, 30.76], [2.39, 4.7, 29.94], [0.89, 1.01, 29.47], [3.9, 3.68, 29.47], [1.55, 3.65, 28.25], [3.24, 1.04, 28.25], [0.03, 4.71, 27.83], [2.39, 2.34, 26.96], [4.01, 3.58, 26.66], [0.78, 1.1, 26.65]], "relaxed_positions_A": [[2.37, 2.36, 7.74], [0.0, 0.0, 7.61], [0.01, 0.0, 10.95], [2.36, 2.37, 11.0], [2.36, 2.36, 14.3], [0.0, 0.0, 14.3], [0.0, 0.0, 17.64], [2.36, 2.36, 17.64], [2.37, 2.36, 20.94], [0.01, 4.72, 20.99], [0.02, 4.71, 24.39], [2.38, 2.35, 24.22], [3.26, 1.12, 48.41], [1.5, 3.57, 48.42], [0.02, 2.34, 47.87], [2.38, 4.7, 47.37], [0.92, 1.03, 46.8], [3.84, 3.66, 46.8], [1.51, 3.68, 45.64], [3.26, 1.01, 45.64], [0.02, 4.71, 45.12], [2.39, 2.35, 44.41], [4.01, 3.5, 44.03], [0.76, 1.19, 44.03], [3.11, 1.2, 42.64], [1.67, 3.49, 42.64], [0.03, 2.35, 42.29], [2.39, 4.71, 41.53], [0.88, 1.01, 41.05], [3.89, 3.68, 41.04], [1.53, 3.68, 39.86], [3.24, 1.01, 39.86], [0.02, 4.71, 39.37], [2.39, 2.35, 38.61], [4.03, 3.5, 38.27], [0.75, 1.2, 38.27], [3.11, 1.2, 36.86], [1.67, 3.49, 36.86], [0.03, 2.35, 36.51], [2.39, 4.71, 35.75], [0.88, 1.01, 35.27], [3.89, 3.68, 35.26], [1.53, 3.68, 34.08], [3.24, 1.01, 34.08], [0.02, 4.71, 33.59], [2.39, 2.35, 32.83], [4.03, 3.5, 32.49], [0.75, 1.2, 32.49], [3.12, 1.18, 31.08], [1.66, 3.51, 31.08], [0.03, 2.35, 30.74], [2.39, 4.71, 29.97], [0.89, 1.02, 29.5], [3.89, 3.68, 29.5], [1.54, 3.65, 28.29], [3.24, 1.04, 28.29], [0.03, 4.71, 27.85], [2.39, 2.35, 26.97], [4.01, 3.59, 26.68], [0.77, 1.1, 26.68]], "largest_force_eV_per_A": 0.066}, "run_times": ["structure search with the learned potential PET-MAD and D3 (60 atoms): 144 s on 16 vCPUs (Intel Xeon).", "r²SCAN+rVV10 potentials and edges of a bulk crystal in our DFT code, 2 runs (2 to 12 atoms): 7 to 11 s each on 16 vCPUs (AMD EPYC, Intel Xeon).", "HSE06 band edges of a bulk crystal in our DFT code, 2 runs (2 to 12 atoms): 7 to 9 s each on 16 vCPUs (AMD EPYC).", "r²SCAN+rVV10 relaxation of a slab in our DFT code, 3 runs (12 to 60 atoms): 22 to 396 s each on 16 vCPUs (AMD EPYC, Intel Xeon).", "r²SCAN+rVV10 single point of a slab in our DFT code, 3 runs (12 to 60 atoms): 14 to 113 s each on 16 vCPUs (AMD EPYC, Intel Xeon)."]}